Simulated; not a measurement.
{"title": "The binding of Mn–F pairs in CuAl₂", "host": {"structure": "the θ phase", "space_group": "I4/mcm (140)", "sites_in_the_supercell": 96, "its_shortest_side_Å": 12.0}, "method": "Plane-wave PAW DFT in VASP 6.6.1, at 0 K and with no zero-point energy, in one periodic supercell of the ideal crystal. The learned potential PET-MAD proposed starts, and r²SCAN relaxed them. PBEsol and RPBE are single points on those structures, scaled to each one's own volume, and might themselves prefer others. All three share r²SCAN's corrections for a denser k-mesh and for elastic images. Relaxations were at a fixed lattice, at 420 eV on a 2×2×2 shifted mesh. The pairs' began shaken, and any symmetry that they nearly ended with was then made exact. The guests' values are from final single points at 500 eV, on a 4×4×4 shifted mesh, with Gaussian smearing of 0.2 eV extrapolated to none. The denser mesh is 6×6×6 shifted, with r²SCAN's density held, so VASP warns of its stress and forces, which aren't used. The ratios of the host's axes are r²SCAN's in our DFT code, another code. The potential relaxed 32 placings of the pair, and r²SCAN 3 of those: the nearest few, and the potential's lowest. So a lower form, or a bound one further apart, can have been missed. Sites are compared without the correction for images, in the limit where the host is rich in Al, and another composition can favour another site. Alone, Mn was relaxed with spin. The pairs were relaxed with spin, from one set of starting moments. A run with spin began with a few cycles of PBEsol+U, which aren't meant to converge, so that its moments started full. No value has a U.", "definitions": "A binding energy is the total energy of the two lone guests' cells, less that of the pair's cell and the perfect one, so it's positive where they attract. It's corrected for each cell's elastic energy with its periodic images, by point dipoles in an anisotropic continuum, from r²SCAN's stresses and stiffness in all three methods. Each guest is on the site that r²SCAN found lowest for it alone, of those listed as tried, and may shift in a pair. Only the lowest place of each sort is given, and another, such as a second kind of void, can lie within 0.03 eV. The host lacks only the atoms that the guests replace. No further vacancy, antisite or third guest takes part, and nothing precipitates, though any of those may lie far lower. Spins are collinear, with no spin–orbit coupling. A relaxation volume is that by which the free crystal would swell, and a moment is that in the atom's own sphere. A guest's neighbours are the host's atoms up to 0.35 Å beyond its nearest. A lone guest's offset of under 0.1 Å from its site may only be left from a shaken start.", "lab_check": "Pairs in compounds haven't been checked against measurements.", "known_errors": "The cell's size is probably the largest error. Going from 108 to 256 atoms moved r²SCAN's binding energy of the closest pair by 0.004 eV (2%) for Al–Al in Cu and 0.005 (10%) for Cu–Cu in Al, but by 0.08 (48%) for Ti–O in Al, whose greatest fell by 0.06 (60%). So one of under about 0.1 eV may be the cell's, even where the methods agree. Relaxing at the coarser settings can leave 0.02 eV, which is 20% of a weak binding of 0.1 eV. In five cases, denser meshes moved r²SCAN's by up to 0.024 eV (at most 14% of a case's largest), and the other two methods', with the shared correction, by up to 0.04 (at most 42%). In two, a higher cutoff with harder datasets moved them by up to 0.008 eV (5%). Those tests moved a lone guest's relaxation volume by up to 1.3 Å³ (20%). A harder search with the same potential, from another seed, found no lower pair in 6 of 6 cases. All these tests were in Al or Cu, but for one of the self-consistent mesh in Mo. Halving the smearing moves a binding energy by 0.005 eV on average (5% of a weak one), and by up to 0.025. No second code has repeated these values.", "host's_volume_per_atom_Å³": {"r²SCAN": 14.35, "PBEsol": 14.46, "RPBE": 15.27}, "lone_guests_in_r²SCAN": {"Mn": {"site": "in place of Cu", "other_sites_tried_eV_above_it": {"in place of Al": 0.2}, "neighbours_Å": "2 Cu at 2.42, 8 Al at 2.56", "off_its_site_Å": 0.0, "Bader_charge": -1.84, "moment_μB": 2.79, "relaxation_volume_Å³": 2.9, "principal_elastic_dipoles_eV": [1.9, 1.9, 2.3]}, "F": {"site": "between the sites", "other_sites_tried_eV_above_it": {"off-centre in a vacancy of Al": 0.65, "off-centre in a vacancy of Cu": 0.92}, "neighbours_Å": "2 Al at 1.77", "Bader_charge": -1.02, "relaxation_volume_Å³": 11.6, "principal_elastic_dipoles_eV": [4.2, 6.1, 14.2]}}, "pairs": [{"distance_Å": 3.31, "binding_energy_eV": {"r²SCAN": 0.013, "PBEsol": 0.002, "RPBE": 0.007}, "of_which_the_corrections_eV": {"for_images": 0.01, "to_the_densest_mesh": 0.016}, "r²SCAN": {"shared_neighbours": 1, "change_in_relaxation_volume_Å³": 0.1, "host's_largest_move_Å": 0.45, "Mn": {"neighbours_Å": "1 Cu at 2.42, 1 Cu at 2.46, 1 Al at 2.50, 1 Al at 2.53, 2 Al at 2.55, 1 Al at 2.57, 2 Al at 2.58, 1 Al at 2.59", "off_its_site_Å": 0.04, "Bader_charge": -1.83, "moment_μB": 2.8}, "F": {"neighbours_Å": "1 Al at 1.77, 1 Al at 1.78", "Bader_charge": -1.02, "moment_μB": 0.0}}}, {"distance_Å": 4.24, "binding_energy_eV": {"r²SCAN": -0.019, "PBEsol": -0.091, "RPBE": -0.053}, "of_which_the_corrections_eV": {"for_images": 0.018, "to_the_densest_mesh": 0.005}, "r²SCAN": {"shared_neighbours": 0, "change_in_relaxation_volume_Å³": 2.3, "host's_largest_move_Å": 0.51, "Mn": {"neighbours_Å": "1 Cu at 2.41, 1 Cu at 2.43, 1 Al at 2.44, 1 Al at 2.54, 2 Al at 2.55, 2 Al at 2.56, 1 Al at 2.58, 1 Al at 2.61", "off_its_site_Å": 0.02, "Bader_charge": -1.94, "moment_μB": 2.73}, "F": {"neighbours_Å": "2 Al at 1.82", "Bader_charge": -1.02, "moment_μB": 0.0}}}, {"distance_Å": 4.59, "binding_energy_eV": {"r²SCAN": -0.009, "PBEsol": -0.025, "RPBE": -0.017}, "of_which_the_corrections_eV": {"for_images": 0.009, "to_the_densest_mesh": 0.016}, "r²SCAN": {"shared_neighbours": 0, "change_in_relaxation_volume_Å³": 0.1, "host's_largest_move_Å": 0.44, "Mn": {"neighbours_Å": "1 Cu at 2.41, 1 Cu at 2.42, 1 Al at 2.51, 2 Al at 2.54, 1 Al at 2.55, 1 Al at 2.56, 2 Al at 2.57, 1 Al at 2.59", "off_its_site_Å": 0.02, "Bader_charge": -1.91, "moment_μB": 2.79}, "F": {"neighbours_Å": "1 Al at 1.77, 1 Al at 1.78", "Bader_charge": -1.02, "moment_μB": 0.0}}}], "greatest_binding_energy_of_these_eV": {"r²SCAN": 0.013, "PBEsol": 0.002, "RPBE": 0.007}, "the_methods'_agreement": {"the_closest_form": "is within 0.02 eV of no binding in r²SCAN, PBEsol and RPBE", "each_method's_lowest_form": "is within 0.02 eV of no binding in r²SCAN, PBEsol and RPBE", "methods_that_prefer_another_form_than_r²SCAN's_by_over_0.02_eV": "none"}, "atoms_near_r²SCAN's_lowest_pair_Å": "Mn 0.00 0.00 0.00; F 3.07 -0.03 1.25; Al 4.29 1.25 1.23; Al 1.79 -1.26 1.21; Cu 0.00 -0.02 -2.42; Cu 0.04 0.00 2.46; Al -0.96 2.03 -1.17; Al -2.04 -0.98 -1.17; Al -2.03 0.95 1.23; Al 0.95 2.06 1.22; Al 2.03 0.96 -1.27; Al -0.96 -2.07 1.21; Al 0.99 -2.05 -1.23; Al 4.00 -1.00 3.75; Al 2.05 0.95 3.76; Al 4.01 -1.02 -1.29; Al 5.11 -2.11 1.24; Cu 6.02 -0.04 2.45; Cu 6.01 -0.04 0.01; Cu 3.03 -3.01 2.44; Cu 3.00 2.97 2.44; Cu 3.06 -3.04 0.02; Cu 3.02 2.99 0.02", "doubts": ["Some of these results are doubtful; see the notes after them."], "notes_on_the_results": {"doubts": ["The methods' moments differ by over 1 μB in the lone Mn, the pair at 3.31 Å, the pair at 4.24 Å and the pair at 4.59 Å. r²SCAN tends to overstate moments in metals, but any of them may also have missed its lowest state.", "Some of the density's maxima lie between the atoms, and their electrons count in no Bader charge."]}, "run_times": ["a reference's energy against its size, by r²SCAN in VASP, 3 runs (4 to 6 atoms): 88 to 1,612 s each on 32 vCPUs (AMD EPYC).", "a reference's energy against its size, by PBEsol in VASP (6 atoms): 805 s on 32 vCPUs (AMD EPYC).", "a reference's energy against its size, by RPBE in VASP (6 atoms): 822 s on 32 vCPUs (AMD EPYC).", "a relaxation by r²SCAN at the quick settings, in VASP, 14 runs (96 to 97 atoms): 474 to 8,009 s each on 32 vCPUs (AMD EPYC, Intel Xeon).", "the strained host, for its stiffness, by r²SCAN in VASP, 6 runs (6 atoms): 891 to 1,284 s each on 32 vCPUs (AMD EPYC).", "tests of the perfect cell for a distortion and a moment, by r²SCAN in VASP (96 atoms): 3,405 s on 32 vCPUs (Intel Xeon).", "a single point by r²SCAN at the final settings, and on a denser mesh with its density held, in VASP, 9 runs (96 to 97 atoms): 1,790 to 29,673 s each on 32 vCPUs (AMD EPYC, Intel Xeon).", "a search with the learned potential PET-MAD, 9 runs: 41 to 218 s each on 8 vCPUs (AMD EPYC, Intel Xeon).", "a single point by PBEsol at the final settings, in VASP, 6 runs (96 to 97 atoms): 481 to 10,012 s each on 32 vCPUs (AMD EPYC, Intel Xeon).", "a single point by RPBE at the final settings, in VASP, 6 runs (96 to 97 atoms): 765 to 10,647 s each on 32 vCPUs (AMD EPYC, Intel Xeon)."]}